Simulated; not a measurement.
{"formula": "Na3MgRu2O6", "space_group": "P-1", "property": "altermagnetism and spin splitting", "method": {"name": "r²SCAN", "program": "dft", "known_error": "Its classing of a given order agreed with a second analysis for all 137 antiferromagnets in our tests, so it is as sure as the calculated order and structure."}, "notes": ["These values belong to the calculated collinear order, which may well not be the real one, and another order would have others.", "The remaining notes are on the crystal's structure and ground state.", "r²SCAN can choose the wrong magnetic order, or give one to a crystal that really has none."], "caution": "The crystal's structure or ground state is in some doubt; see the notes after the results.", "values": {"is_altermagnet": false, "largest_spin_moment_within_a_sphere_μB": 0.29}, "structure": {"cell": {"a": 5.105, "b": 5.108, "c": 5.618, "alpha": 82.86, "beta": 72, "gamma": 63.98}, "sites": [["Na", "1a", 0, 0, 0], ["Na", "2i", 0.3443, 0.3272, 0.0013], ["Mg", "1f", 0.5, 0, 0.5], ["Ru", "2i", 0.1519, 0.6516, 0.5005], ["O", "2i", 0.0948, 0.3312, 0.7249], ["O", "2i", 0.232, 0.9903, 0.3023], ["O", "2i", 0.4248, 0.666, 0.698]], "relaxed_in": "r²SCAN", "starting_structure": "a guess, made by putting other elements into another crystal's structure, and relaxing or resizing it with learned potentials"}, "ground_state": {"method": "r²SCAN", "program": "dft", "energy_above_hull_meV_per_atom": 12, "magnetic_order": "antiferromagnetic"}, "notes_on_the_results": {"notes": ["In the calculated order, spins are parallel out to 2.63 Å, and opposed in half of the Ru–Ru pairs at 3.20 Å. The real crystal's pattern can be another.", "It isn't an altermagnet, since a translation takes one spin's atoms to the other's, which makes the two spins' bands the same at every k-point. None of the orders that were searched is one.", "The remaining notes are on the crystal's structure and ground state.", "In r²SCAN, a gap as narrow as this crystal's is often half the real one, or less."]}}